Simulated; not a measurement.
{"series": "Thermal ALD from MoO2(acac)2 and HCOOH", "what_changes": "the film or its face", "about": "These values are gathered from the members' own records, and the series may have further members that aren't given here. A pair of members is compared in the methods that have both. The methods disagree on it if two put it in opposite orders, each by more than any stated margin, and it's otherwise too close to tell if one is within that margin. Signs are counted likewise. A percentage is null where the mean size is within the margin. Agreement between methods doesn't show that they're right.", "quantities": [{"quantity": "the lowest temperature at which one dose of the precursor by itself leaves a C atom a nm² in broken ligands, in K", "methods_and_checks": ["Our own mean-field simulations of thermal ALD on one face of the film, every 25 °C from 50 to 650 °C, with rate constants from plane-wave DFT: rev-vdW-DF2's structures and vibrations, and each functional's single points. Doses are 10 Pa of the precursor for 2 s and 100 Pa of each co-reactant for 10 s. optB88-vdW is close kin to rev-vdW-DF2, and RPBE has no dispersion, which can give a molecule a false barrier to landing. The model has only the film's own surface and buries free carbon only where a quantity says so, so it can miss the decomposition that ends a real window. It assumes that by-products never return, so that an uphill cycle can run, that a dose of Si or B limits itself, and that just one layer of a compound film can react in a cycle, and mixes freely. It also assumes that H and a co-reactant's own species don't crowd the precursor's, though in DFT's layers they do. Many windows rest on that, so a note gives rev-vdW-DF2's value with shared crowding where it differs. Each cycle has its own list of steps, whose choice can change a carbon-bearing precursor's growth hundreds of times, and decide whether there is any. A full layer can jam, since a step's products need their whole size in it, which can give a false lack of growth. Growth can be very sensitive to those sizes: making one residue 7% smaller cut one cycle's a hundredfold, and giving fragments that differ only in H their own sizes, in place of one, moved some onsets by over 200 K, in several functionals alike. Growth counts as the film's where it's near its composition, the precursor doesn't go on depositing with its residues, and no one foreign solid stays favoured, with over one atom a nm² of its foreign elements on the face, through all the doses (in unlimited growth, the precursor's) of the last cycle, or of most of the last ones where they swing. One usually is after some dose, so a real film may be impure. Growth doesn't count as self-limited where a longer dose of the precursor, or of a co-reactant with Al or Zn, was found to raise the deposit steeply, to several layers. All four functionals put every checked deposition from a halide, a carbonyl or RuO4 too far uphill, by about half of its enthalpy's mean size, so a lack of growth, or etching, may be false even where they agree. This model missed our pass mark against published processes (70% of each outcome right, and temperatures within 50 K, better than guessing their median and 75% in order). So did an earlier version, whose cases guided its changes. It ran at its own doses, on flat faces, and is fitted to no case, but wasn't built blind to any. Growth counted, self-limited or not, at any temperature that the paper tried, unless one foreign solid stayed favoured. The figures are rev-vdW-DF2's. Its new cases are too few for a pass. Of 6 processes that grew the metal, it grew it in 3, but all of those are just old cases with one more dose. In 6 that grew an oxide or a nitride, it grew no metal, but nothing else either. For 7 precursors, its temperatures of decomposition were a mean 219 K from the published ones (42% of the absolute temperature; +162 K with its sign), or 120 K (23%; +40 K) if their carbon can become graphite, against 85 K for guessing their median. Many of the published ones are only upper bounds, and one is disputed. On the old cases, which are no test of the changes, it grew the metal in 19 of the 24 that did (RPBE in 4, and rev-vdW-DF2 in 2 if every adsorbate crowds every other), and wrongly in 3 of the 11 that didn't. It was off by 78 K (16%; +58 K) in 18 lowest reported temperatures of growth, against 47 K for guessing, and by 267 K (50%; +255 K) in 8 of decomposition, or 126 K (24%; +37 K) with graphite, against 86 K. Temperatures outside 50 to 650 °C count as those ends, and without graphite 9 of the 15 precursors didn't decompose below 650 °C. Most of the processes that grew the metal burn the ligands of Ru, Rh or Ir, and none confirms the model's growth from a chloride, or of a silicide or an aluminide. The model also missed our pass mark on published processes for Co, Cu, Ni, Pt, W and four nitrides, with no silicide or aluminide among them. They were listed beforehand, but the model was then changed after runs on closely related cycles, and a few weren't calculated. In rev-vdW-DF2 it grew the metal in 13 of 15 that did (7 if every adsorbate crowds every other, and 4 in RPBE), though two of those were only a Cu precursor's own decomposition. The count stayed at 13 until more of nitrogen's steps were added, which made it 14, but that came after these results had been seen, so the gain is no test. It grew the metal in just 2 of 12 more that had been set aside as poorer tests. It grew a conducting nitride in 2 of 10 that did, and only from 450 °C. Of 28 that gave an oxide, another nitride or nothing, it wrongly grew the conductor in 11 (4 with that crowding), and nothing in 14. With O₂ or O₃ as the only co-reactant, all 12 processes of Co, Cu, Ni and W really gave oxides, but it gave the metal in 7. It was off by a mean 122 K (23% of the absolute temperature; +89 K with its sign) in 11 lowest reported temperatures of growth, most of all on the nitrides, against 79 K for guessing their median. In 11 temperatures of decomposition, many only bounds and none on Cu or Ni, it was off by 264 K (51%; +264 K), or 135 K (26%; +84 K) with graphite, against 66 K. Those figures count as 650 °C the 2 that didn't grow below that, and the 7 that didn't decompose (1 with graphite)."], "members": [{"member": "Mo(110)", "note": "Perhaps lower in rev-vdW-DF2, r²SCAN+rVV10, optB88-vdW and RPBE. The precursor's carbon has no sink in the model's main runs, so any that stays shuts the face, and limits the growth by assumption. A lack of deposition by the precursor alone, or a window's upper end, is therefore no sign that it's stable. In the other limit, if its carbon can also become graphite with no barrier, which may be too easy, the precursor alone first goes on depositing at 625 °C in rev-vdW-DF2. Only bare C atoms and chains become graphite, so any other fragments can jam the face, and delay that by over 100 K. Near or below the simulated amounts of O*, DFT's layers rebuild the face or react, so their saturation is unsure, and a real face may go on reacting.", "rev-vdW-DF2": 323.0, "r²SCAN+rVV10": 323.0, "optB88-vdW": 323.0, "RPBE": 323.0}, {"member": "Mo(111)", "note": "Perhaps lower in rev-vdW-DF2, r²SCAN+rVV10, optB88-vdW and RPBE. As the precursor lands, a ligand already lets go of much of its hold on the metal, so its binding includes that, and its first barriers aren't those of the whole molecule. Whether a search finds such a form is partly chance, and can make similar precursors' binding differ by over 2 eV. The precursor's carbon has no sink in the model's main runs, so any that stays shuts the face, and limits the growth by assumption. A lack of deposition by the precursor alone, or a window's upper end, is therefore no sign that it's stable. In the other limit, if its carbon can also become graphite with no barrier, which may be too easy, the precursor alone first goes on depositing at 475 °C in rev-vdW-DF2. Only bare C atoms and chains become graphite, so any other fragments can jam the face, and delay that by over 100 K. In rev-vdW-DF2 at 275 to 650 °C the cycles leave over 1.5 units of adsorbed oxide on each nm². Its crowding is from DFT's layers, which from 5 or 6 units a nm² are two storeys of linked oxide, so a real face may go on oxidising. Those curves are unsure among O*, and any oxyhalides keep their footprints. ", "rev-vdW-DF2": 323.0, "r²SCAN+rVV10": 323.0, "optB88-vdW": 323.0, "RPBE": 323.0}, {"member": "Mo(321)", "note": "Perhaps lower in rev-vdW-DF2, r²SCAN+rVV10, optB88-vdW and RPBE. In the model all sites are alike, and each fragment and top has the best place that was found, so on this face every site can act as the step's edge, and the terraces have no paths of their own. As the precursor lands, a ligand already lets go of much of its hold on the metal, so its binding includes that, and its first barriers aren't those of the whole molecule. Whether a search finds such a form is partly chance, and can make similar precursors' binding differ by over 2 eV. The precursor's carbon has no sink in the model's main runs, so any that stays shuts the face, and limits the growth by assumption. A lack of deposition by the precursor alone, or a window's upper end, is therefore no sign that it's stable. In the other limit, if its carbon can also become graphite with no barrier, which may be too easy, the precursor alone first goes on depositing at 500 °C in rev-vdW-DF2. Only bare C atoms and chains become graphite, so any other fragments can jam the face, and delay that by over 100 K. Near or below the simulated amounts of C* and O*, DFT's layers rebuild the face or react, so their saturation is unsure, and a real face may go on reacting.", "rev-vdW-DF2": 323.0, "r²SCAN+rVV10": 323.0, "optB88-vdW": 323.0, "RPBE": 323.0}], "agreement": {"margin": 25.0, "all methods but RPBE": {"on_each_member's_sign": {"agree": 3, "disagree": 0}, "on_each_pair's_order": {"agree": 0, "disagree": 0, "too_close_to_tell": 3}}, "all methods": {"on_each_member's_sign": {"agree": 3, "disagree": 0}, "on_each_pair's_order": {"agree": 0, "disagree": 0, "too_close_to_tell": 3}}, "r²SCAN+rVV10 against rev-vdW-DF2": {"on_each_member's_sign": {"agree": 3, "disagree": 0}, "on_each_pair's_order": {"agree": 0, "disagree": 0, "too_close_to_tell": 3}, "mean_difference": 0.0, "mean_absolute_difference_as_percent_of_the_mean_size": 0.0, "mean_absolute_difference_in_changes_between_members_as_percent_of_their_mean_size": null}, "optB88-vdW against rev-vdW-DF2": {"on_each_member's_sign": {"agree": 3, "disagree": 0}, "on_each_pair's_order": {"agree": 0, "disagree": 0, "too_close_to_tell": 3}, "mean_difference": 0.0, "mean_absolute_difference_as_percent_of_the_mean_size": 0.0, "mean_absolute_difference_in_changes_between_members_as_percent_of_their_mean_size": null}, "RPBE against rev-vdW-DF2": {"on_each_member's_sign": {"agree": 3, "disagree": 0}, "on_each_pair's_order": {"agree": 0, "disagree": 0, "too_close_to_tell": 3}, "mean_difference": 0.0, "mean_absolute_difference_as_percent_of_the_mean_size": 0.0, "mean_absolute_difference_in_changes_between_members_as_percent_of_their_mean_size": null}}}, {"quantity": "the lowest temperature at which the precursor by itself goes on depositing if its carbon can also become graphite with no barrier, in K", "methods_and_checks": ["Our own mean-field simulations of thermal ALD on one face of the film, every 25 °C from 50 to 650 °C, with rate constants from plane-wave DFT: rev-vdW-DF2's structures and vibrations, and each functional's single points. Doses are 10 Pa of the precursor for 2 s and 100 Pa of each co-reactant for 10 s. optB88-vdW is close kin to rev-vdW-DF2, and RPBE has no dispersion, which can give a molecule a false barrier to landing. The model has only the film's own surface and buries free carbon only where a quantity says so, so it can miss the decomposition that ends a real window. It assumes that by-products never return, so that an uphill cycle can run, that a dose of Si or B limits itself, and that just one layer of a compound film can react in a cycle, and mixes freely. It also assumes that H and a co-reactant's own species don't crowd the precursor's, though in DFT's layers they do. Many windows rest on that, so a note gives rev-vdW-DF2's value with shared crowding where it differs. Each cycle has its own list of steps, whose choice can change a carbon-bearing precursor's growth hundreds of times, and decide whether there is any. A full layer can jam, since a step's products need their whole size in it, which can give a false lack of growth. Growth can be very sensitive to those sizes: making one residue 7% smaller cut one cycle's a hundredfold, and giving fragments that differ only in H their own sizes, in place of one, moved some onsets by over 200 K, in several functionals alike. Growth counts as the film's where it's near its composition, the precursor doesn't go on depositing with its residues, and no one foreign solid stays favoured, with over one atom a nm² of its foreign elements on the face, through all the doses (in unlimited growth, the precursor's) of the last cycle, or of most of the last ones where they swing. One usually is after some dose, so a real film may be impure. Growth doesn't count as self-limited where a longer dose of the precursor, or of a co-reactant with Al or Zn, was found to raise the deposit steeply, to several layers. All four functionals put every checked deposition from a halide, a carbonyl or RuO4 too far uphill, by about half of its enthalpy's mean size, so a lack of growth, or etching, may be false even where they agree. This model missed our pass mark against published processes (70% of each outcome right, and temperatures within 50 K, better than guessing their median and 75% in order). So did an earlier version, whose cases guided its changes. It ran at its own doses, on flat faces, and is fitted to no case, but wasn't built blind to any. Growth counted, self-limited or not, at any temperature that the paper tried, unless one foreign solid stayed favoured. The figures are rev-vdW-DF2's. Its new cases are too few for a pass. Of 6 processes that grew the metal, it grew it in 3, but all of those are just old cases with one more dose. In 6 that grew an oxide or a nitride, it grew no metal, but nothing else either. For 7 precursors, its temperatures of decomposition were a mean 219 K from the published ones (42% of the absolute temperature; +162 K with its sign), or 120 K (23%; +40 K) if their carbon can become graphite, against 85 K for guessing their median. Many of the published ones are only upper bounds, and one is disputed. On the old cases, which are no test of the changes, it grew the metal in 19 of the 24 that did (RPBE in 4, and rev-vdW-DF2 in 2 if every adsorbate crowds every other), and wrongly in 3 of the 11 that didn't. It was off by 78 K (16%; +58 K) in 18 lowest reported temperatures of growth, against 47 K for guessing, and by 267 K (50%; +255 K) in 8 of decomposition, or 126 K (24%; +37 K) with graphite, against 86 K. Temperatures outside 50 to 650 °C count as those ends, and without graphite 9 of the 15 precursors didn't decompose below 650 °C. Most of the processes that grew the metal burn the ligands of Ru, Rh or Ir, and none confirms the model's growth from a chloride, or of a silicide or an aluminide. The model also missed our pass mark on published processes for Co, Cu, Ni, Pt, W and four nitrides, with no silicide or aluminide among them. They were listed beforehand, but the model was then changed after runs on closely related cycles, and a few weren't calculated. In rev-vdW-DF2 it grew the metal in 13 of 15 that did (7 if every adsorbate crowds every other, and 4 in RPBE), though two of those were only a Cu precursor's own decomposition. The count stayed at 13 until more of nitrogen's steps were added, which made it 14, but that came after these results had been seen, so the gain is no test. It grew the metal in just 2 of 12 more that had been set aside as poorer tests. It grew a conducting nitride in 2 of 10 that did, and only from 450 °C. Of 28 that gave an oxide, another nitride or nothing, it wrongly grew the conductor in 11 (4 with that crowding), and nothing in 14. With O₂ or O₃ as the only co-reactant, all 12 processes of Co, Cu, Ni and W really gave oxides, but it gave the metal in 7. It was off by a mean 122 K (23% of the absolute temperature; +89 K with its sign) in 11 lowest reported temperatures of growth, most of all on the nitrides, against 79 K for guessing their median. In 11 temperatures of decomposition, many only bounds and none on Cu or Ni, it was off by 264 K (51%; +264 K), or 135 K (26%; +84 K) with graphite, against 66 K. Those figures count as 650 °C the 2 that didn't grow below that, and the 7 that didn't decompose (1 with graphite)."], "members": [{"member": "Mo(110)", "note": "No temperature can be given in r²SCAN+rVV10 and RPBE. The precursor's carbon has no sink in the model's main runs, so any that stays shuts the face, and limits the growth by assumption. A lack of deposition by the precursor alone, or a window's upper end, is therefore no sign that it's stable. In the other limit, if its carbon can also become graphite with no barrier, which may be too easy, the precursor alone first goes on depositing at 625 °C in rev-vdW-DF2. Only bare C atoms and chains become graphite, so any other fragments can jam the face, and delay that by over 100 K. Near or below the simulated amounts of O*, DFT's layers rebuild the face or react, so their saturation is unsure, and a real face may go on reacting.", "rev-vdW-DF2": 898.0, "optB88-vdW": 898.0}, {"member": "Mo(111)", "note": "As the precursor lands, a ligand already lets go of much of its hold on the metal, so its binding includes that, and its first barriers aren't those of the whole molecule. Whether a search finds such a form is partly chance, and can make similar precursors' binding differ by over 2 eV. The precursor's carbon has no sink in the model's main runs, so any that stays shuts the face, and limits the growth by assumption. A lack of deposition by the precursor alone, or a window's upper end, is therefore no sign that it's stable. In the other limit, if its carbon can also become graphite with no barrier, which may be too easy, the precursor alone first goes on depositing at 475 °C in rev-vdW-DF2. Only bare C atoms and chains become graphite, so any other fragments can jam the face, and delay that by over 100 K. In rev-vdW-DF2 at 275 to 650 °C the cycles leave over 1.5 units of adsorbed oxide on each nm². Its crowding is from DFT's layers, which from 5 or 6 units a nm² are two storeys of linked oxide, so a real face may go on oxidising. Those curves are unsure among O*, and any oxyhalides keep their footprints. ", "rev-vdW-DF2": 748.0, "r²SCAN+rVV10": 773.0, "optB88-vdW": 548.0, "RPBE": 623.0}, {"member": "Mo(321)", "note": "In the model all sites are alike, and each fragment and top has the best place that was found, so on this face every site can act as the step's edge, and the terraces have no paths of their own. As the precursor lands, a ligand already lets go of much of its hold on the metal, so its binding includes that, and its first barriers aren't those of the whole molecule. Whether a search finds such a form is partly chance, and can make similar precursors' binding differ by over 2 eV. The precursor's carbon has no sink in the model's main runs, so any that stays shuts the face, and limits the growth by assumption. A lack of deposition by the precursor alone, or a window's upper end, is therefore no sign that it's stable. In the other limit, if its carbon can also become graphite with no barrier, which may be too easy, the precursor alone first goes on depositing at 500 °C in rev-vdW-DF2. Only bare C atoms and chains become graphite, so any other fragments can jam the face, and delay that by over 100 K. Near or below the simulated amounts of C* and O*, DFT's layers rebuild the face or react, so their saturation is unsure, and a real face may go on reacting.", "rev-vdW-DF2": 773.0, "r²SCAN+rVV10": 823.0, "optB88-vdW": 773.0, "RPBE": 698.0}], "agreement": {"margin": 25.0, "all methods but RPBE": {"on_each_member's_sign": {"agree": 3, "disagree": 0}, "on_each_pair's_order": {"agree": 2, "disagree": 0, "too_close_to_tell": 1}}, "all methods": {"on_each_member's_sign": {"agree": 3, "disagree": 0}, "on_each_pair's_order": {"agree": 2, "disagree": 0, "too_close_to_tell": 1}}, "optB88-vdW against rev-vdW-DF2": {"on_each_member's_sign": {"agree": 3, "disagree": 0}, "on_each_pair's_order": {"agree": 2, "disagree": 0, "too_close_to_tell": 1}, "mean_difference": -66.7, "mean_absolute_difference_as_percent_of_the_mean_size": 8.3, "mean_absolute_difference_in_changes_between_members_as_percent_of_their_mean_size": 133.3}, "r²SCAN+rVV10 against rev-vdW-DF2": {"on_each_member's_sign": {"agree": 2, "disagree": 0}, "on_each_pair's_order": {"agree": 0, "disagree": 0, "too_close_to_tell": 1}, "mean_difference": 37.5, "mean_absolute_difference_as_percent_of_the_mean_size": 4.9, "mean_absolute_difference_in_changes_between_members_as_percent_of_their_mean_size": null}, "RPBE against rev-vdW-DF2": {"on_each_member's_sign": {"agree": 2, "disagree": 0}, "on_each_pair's_order": {"agree": 0, "disagree": 0, "too_close_to_tell": 1}, "mean_difference": -100.0, "mean_absolute_difference_as_percent_of_the_mean_size": 13.1, "mean_absolute_difference_in_changes_between_members_as_percent_of_their_mean_size": null}}}, {"quantity": "the width of the film's window of self-limited growth up to 400 °C, in K (25 for each temperature in it)", "methods_and_checks": ["Our own mean-field simulations of thermal ALD on one face of the film, every 25 °C from 50 to 650 °C, with rate constants from plane-wave DFT: rev-vdW-DF2's structures and vibrations, and each functional's single points. Doses are 10 Pa of the precursor for 2 s and 100 Pa of each co-reactant for 10 s. optB88-vdW is close kin to rev-vdW-DF2, and RPBE has no dispersion, which can give a molecule a false barrier to landing. The model has only the film's own surface and buries free carbon only where a quantity says so, so it can miss the decomposition that ends a real window. It assumes that by-products never return, so that an uphill cycle can run, that a dose of Si or B limits itself, and that just one layer of a compound film can react in a cycle, and mixes freely. It also assumes that H and a co-reactant's own species don't crowd the precursor's, though in DFT's layers they do. Many windows rest on that, so a note gives rev-vdW-DF2's value with shared crowding where it differs. Each cycle has its own list of steps, whose choice can change a carbon-bearing precursor's growth hundreds of times, and decide whether there is any. A full layer can jam, since a step's products need their whole size in it, which can give a false lack of growth. Growth can be very sensitive to those sizes: making one residue 7% smaller cut one cycle's a hundredfold, and giving fragments that differ only in H their own sizes, in place of one, moved some onsets by over 200 K, in several functionals alike. Growth counts as the film's where it's near its composition, the precursor doesn't go on depositing with its residues, and no one foreign solid stays favoured, with over one atom a nm² of its foreign elements on the face, through all the doses (in unlimited growth, the precursor's) of the last cycle, or of most of the last ones where they swing. One usually is after some dose, so a real film may be impure. Growth doesn't count as self-limited where a longer dose of the precursor, or of a co-reactant with Al or Zn, was found to raise the deposit steeply, to several layers. All four functionals put every checked deposition from a halide, a carbonyl or RuO4 too far uphill, by about half of its enthalpy's mean size, so a lack of growth, or etching, may be false even where they agree. This model missed our pass mark against published processes (70% of each outcome right, and temperatures within 50 K, better than guessing their median and 75% in order). So did an earlier version, whose cases guided its changes. It ran at its own doses, on flat faces, and is fitted to no case, but wasn't built blind to any. Growth counted, self-limited or not, at any temperature that the paper tried, unless one foreign solid stayed favoured. The figures are rev-vdW-DF2's. Its new cases are too few for a pass. Of 6 processes that grew the metal, it grew it in 3, but all of those are just old cases with one more dose. In 6 that grew an oxide or a nitride, it grew no metal, but nothing else either. For 7 precursors, its temperatures of decomposition were a mean 219 K from the published ones (42% of the absolute temperature; +162 K with its sign), or 120 K (23%; +40 K) if their carbon can become graphite, against 85 K for guessing their median. Many of the published ones are only upper bounds, and one is disputed. On the old cases, which are no test of the changes, it grew the metal in 19 of the 24 that did (RPBE in 4, and rev-vdW-DF2 in 2 if every adsorbate crowds every other), and wrongly in 3 of the 11 that didn't. It was off by 78 K (16%; +58 K) in 18 lowest reported temperatures of growth, against 47 K for guessing, and by 267 K (50%; +255 K) in 8 of decomposition, or 126 K (24%; +37 K) with graphite, against 86 K. Temperatures outside 50 to 650 °C count as those ends, and without graphite 9 of the 15 precursors didn't decompose below 650 °C. Most of the processes that grew the metal burn the ligands of Ru, Rh or Ir, and none confirms the model's growth from a chloride, or of a silicide or an aluminide. The model also missed our pass mark on published processes for Co, Cu, Ni, Pt, W and four nitrides, with no silicide or aluminide among them. They were listed beforehand, but the model was then changed after runs on closely related cycles, and a few weren't calculated. In rev-vdW-DF2 it grew the metal in 13 of 15 that did (7 if every adsorbate crowds every other, and 4 in RPBE), though two of those were only a Cu precursor's own decomposition. The count stayed at 13 until more of nitrogen's steps were added, which made it 14, but that came after these results had been seen, so the gain is no test. It grew the metal in just 2 of 12 more that had been set aside as poorer tests. It grew a conducting nitride in 2 of 10 that did, and only from 450 °C. Of 28 that gave an oxide, another nitride or nothing, it wrongly grew the conductor in 11 (4 with that crowding), and nothing in 14. With O₂ or O₃ as the only co-reactant, all 12 processes of Co, Cu, Ni and W really gave oxides, but it gave the metal in 7. It was off by a mean 122 K (23% of the absolute temperature; +89 K with its sign) in 11 lowest reported temperatures of growth, most of all on the nitrides, against 79 K for guessing their median. In 11 temperatures of decomposition, many only bounds and none on Cu or Ni, it was off by 264 K (51%; +264 K), or 135 K (26%; +84 K) with graphite, against 66 K. Those figures count as 650 °C the 2 that didn't grow below that, and the 7 that didn't decompose (1 with graphite)."], "members": [{"member": "Mo(110)", "note": "The precursor's carbon has no sink in the model's main runs, so any that stays shuts the face, and limits the growth by assumption. A lack of deposition by the precursor alone, or a window's upper end, is therefore no sign that it's stable. In the other limit, if its carbon can also become graphite with no barrier, which may be too easy, the precursor alone first goes on depositing at 625 °C in rev-vdW-DF2. Only bare C atoms and chains become graphite, so any other fragments can jam the face, and delay that by over 100 K. Near or below the simulated amounts of O*, DFT's layers rebuild the face or react, so their saturation is unsure, and a real face may go on reacting.", "rev-vdW-DF2": 0.0, "r²SCAN+rVV10": 0.0, "optB88-vdW": 0.0, "RPBE": 0.0}, {"member": "Mo(111)", "note": "With shared crowding, 25 K. As the precursor lands, a ligand already lets go of much of its hold on the metal, so its binding includes that, and its first barriers aren't those of the whole molecule. Whether a search finds such a form is partly chance, and can make similar precursors' binding differ by over 2 eV. The precursor's carbon has no sink in the model's main runs, so any that stays shuts the face, and limits the growth by assumption. A lack of deposition by the precursor alone, or a window's upper end, is therefore no sign that it's stable. In the other limit, if its carbon can also become graphite with no barrier, which may be too easy, the precursor alone first goes on depositing at 475 °C in rev-vdW-DF2. Only bare C atoms and chains become graphite, so any other fragments can jam the face, and delay that by over 100 K. MoO3 leaves as fast as its vapour pressure in the model allows at 625 to 650 °C in rev-vdW-DF2. That rate is an upper bound, and the pressure can be several powers of ten off, so any etching, onset or end of growth there is unsure. At 175 to 250 °C in rev-vdW-DF2; 225 to 250 °C in r²SCAN+rVV10 the cycles don't settle, but swing, and their mean is given. Such swings need the model's uniform layer, and may not be real. In rev-vdW-DF2 at 275 to 650 °C the cycles leave over 1.5 units of adsorbed oxide on each nm². Its crowding is from DFT's layers, which from 5 or 6 units a nm² are two storeys of linked oxide, so a real face may go on oxidising. Those curves are unsure among O*, and any oxyhalides keep their footprints. ", "rev-vdW-DF2": 0.0, "r²SCAN+rVV10": 0.0, "optB88-vdW": 0.0, "RPBE": 0.0}, {"member": "Mo(321)", "note": "In the model all sites are alike, and each fragment and top has the best place that was found, so on this face every site can act as the step's edge, and the terraces have no paths of their own. As the precursor lands, a ligand already lets go of much of its hold on the metal, so its binding includes that, and its first barriers aren't those of the whole molecule. Whether a search finds such a form is partly chance, and can make similar precursors' binding differ by over 2 eV. The precursor's carbon has no sink in the model's main runs, so any that stays shuts the face, and limits the growth by assumption. A lack of deposition by the precursor alone, or a window's upper end, is therefore no sign that it's stable. In the other limit, if its carbon can also become graphite with no barrier, which may be too easy, the precursor alone first goes on depositing at 500 °C in rev-vdW-DF2. Only bare C atoms and chains become graphite, so any other fragments can jam the face, and delay that by over 100 K. Near or below the simulated amounts of C* and O*, DFT's layers rebuild the face or react, so their saturation is unsure, and a real face may go on reacting.", "rev-vdW-DF2": 0.0, "r²SCAN+rVV10": 0.0, "optB88-vdW": 0.0, "RPBE": 0.0}], "agreement": {"margin": 25.0, "all methods but RPBE": {"on_each_member's_sign": {"agree": 0, "disagree": 0, "too_close_to_tell": 3}, "on_each_pair's_order": {"agree": 0, "disagree": 0, "too_close_to_tell": 3}}, "all methods": {"on_each_member's_sign": {"agree": 0, "disagree": 0, "too_close_to_tell": 3}, "on_each_pair's_order": {"agree": 0, "disagree": 0, "too_close_to_tell": 3}}, "r²SCAN+rVV10 against rev-vdW-DF2": {"on_each_member's_sign": {"agree": 0, "disagree": 0, "too_close_to_tell": 3}, "on_each_pair's_order": {"agree": 0, "disagree": 0, "too_close_to_tell": 3}, "mean_difference": 0.0, "mean_absolute_difference_as_percent_of_the_mean_size": null, "mean_absolute_difference_in_changes_between_members_as_percent_of_their_mean_size": null}, "optB88-vdW against rev-vdW-DF2": {"on_each_member's_sign": {"agree": 0, "disagree": 0, "too_close_to_tell": 3}, "on_each_pair's_order": {"agree": 0, "disagree": 0, "too_close_to_tell": 3}, "mean_difference": 0.0, "mean_absolute_difference_as_percent_of_the_mean_size": null, "mean_absolute_difference_in_changes_between_members_as_percent_of_their_mean_size": null}, "RPBE against rev-vdW-DF2": {"on_each_member's_sign": {"agree": 0, "disagree": 0, "too_close_to_tell": 3}, "on_each_pair's_order": {"agree": 0, "disagree": 0, "too_close_to_tell": 3}, "mean_difference": 0.0, "mean_absolute_difference_as_percent_of_the_mean_size": null, "mean_absolute_difference_in_changes_between_members_as_percent_of_their_mean_size": null}}}]}